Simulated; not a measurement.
{"material": "Pmmn RuB₂(110) on Aem2 Bi₂TeO₅(100)", "family": "metals on semiconductors and insulators", "design": {"substrate": "Bi2TeO5", "film": "RuB2", "fit": 1}, "method": "One abrupt interface between two stoichiometric slabs in vacuum, at 0 K, with the film strained to the substrate. Indices are on the axes of each space group's standard setting. Each crystal was relaxed beforehand in r²SCAN+rVV10 in VASP. The learned potential PET-MAD ranked its faces and endings, and with D3 chose the arrangement, and but for magnetic metals and some other magnets set the film's thinning and inner displacements and each slab's far face, which DFT holds as they are. r²SCAN+rVV10 in our DFT code (PAW, 480 eV, dipole correction) relaxed up to 6 Å on each side of the interface, and the same atoms of each slab alone, for up to three pairs of endings. The values are those of the pair with the highest work of separation less the cost of its two cuts, which is the potential's less what the bare slabs gain in DFT. Band edges are those of the unstrained bulk crystals in HSE06, plus any spin–orbit shift from r²SCAN in VASP, lined up by the atoms' potentials in each slab's middle, and followed to the interface along any field there.", "check_against_measurements": {"summary": "The barriers were compared with published measurements on 249 pairs, whatever face was measured and with a pair's two barriers related by its measured gap, and were 0.45 eV off for electrons and 0.53 for holes (root mean square), with the largest misses on wide gaps. Their differences between two substrates under one metal beat predicting none, though for electrons only narrowly without the gaps of over 5 eV, but those between two metals on one substrate didn't: they were 0.44 eV off against 0.38, though 70% of those measured at 0.2 eV or more had the right sign. The works were compared with those of 62 pairs, mostly from liquid drops on ceramics or glass and then raised by 28% (the median by which the solid metals' calculated surface energies exceed their liquids' measured surface tensions), and were 0.76 J/m² too high on average, most of all on nitrides, SiC and diamond, and their differences were worse than predicting none (1.04 against 0.54 J/m²). The dipole is unchecked. Where two metals' barriers were calculated to differ by 0.65 eV or more, the measured difference was typically a third of that, so a ranking of metals is the calculation's, and may not hold in real contacts. The 25 electron barriers that were calculated at 0.6 eV or less, with 1.5 eV or more for holes, were 0.5 eV too low on average. About a fifth of the library was added after this comparison: most of its magnets, ordered alloys and semimetals, every crystal of over 24 atoms, and those with Pr, Nd or a noble gas. Eleven electron barriers with those metals, seven of them Cr's, were then 0.77 eV off, or 0.43 without Cr on BN, which was 2.2 eV too low. Three more were stopped unfinished.", "properties": {"electron barrier": {"bar": "missed, with an error in a change of substrate of 0.63 eV, against a bar of 0.40 and 1.31 for predicting no change", "least_change_taken_as_resolved": "0.65 eV"}, "hole barrier": {"bar": "missed, with an error in a change of substrate of 0.80 eV, against a bar of 0.40 and 1.71 for predicting no change", "least_change_taken_as_resolved": "0.8 eV"}}, "failed": {"a barrier's change between two metals on one substrate": "an error of 0.44 eV, against a bar of 0.40 and 0.38 for predicting no change", "work of separation": "an error in a change of 1.04 J/m², against a bar of 0.45 and 0.54 for predicting no change"}}, "known_limit": "Against measurements of liquid metals on crystals with a gap, this method's works of separation did worse than predicting no change. They are those of ideal, clean faces, and can be many times the measured ones, above all on diamond, SiC and nitrides. Our DFT code often warns that a k-mesh, which is shifted off Γ, lacks the crystal's symmetry. For 107 bulk crystals with that warning, the HSE06 gaps were within 0.1 eV of VASP's. Its effect on the slabs is untested.", "warnings": ["Only those faces of Bi₂TeO₅ that have small cells were tried, so it may have one of lower energy.", "Nothing tests how far the two crystals would react in time, or whether this interface could be grown. Other faces, endings or oxygen contents can give very different values."], "caution": "Some of these results are doubtful; see the notes after them.", "substrate": {"formula": "Bi2TeO5", "space_group": "Aem2", "lattice_lengths_A": [11.521, 16.439, 5.494], "face": "(100)", "cells_in_the_ending": 1, "outer_planes_before_relaxing": "O₂, BiTe₂ at 0.7 Å, O₂ at 1.6 Å, O₂ at 2.3 Å", "on_the_relaxed_bare_face": "each element's outermost atom lies at a depth of 0.0 Å for O, 0.6 Å for Bi and 0.7 Å for Te", "hse06_gap_eV": 3.09, "r2scan_rvv10_gap_without_spin_orbit_coupling_eV": 2.47, "spin_orbit_coupling_included": true, "bare_ionisation_energy_eV": 6.16, "bare_electron_affinity_eV": 3.07}, "film": {"formula": "RuB2", "space_group": "Pmmn", "lattice_lengths_A": [2.861, 4.645, 4.038], "face": "(110)", "cells_in_the_ending": 1, "outer_planes_before_relaxing": "B₂, Ru₂ at 0.5 Å, B₂ at 1.0 Å, B₂ at 2.4 Å", "on_the_relaxed_bare_face": "each element's outermost atom lies at a depth of 0.0 Å for B and 0.4 Å for Ru", "note": "The lattice lengths are the unstrained crystal's, and the bare levels the strained film's.", "bare_work_function_eV": 5.29}, "fit": "4 cells of RuB₂(110) on 2 of Bi₂TeO₅(100), with [1-10] along [001], in 90.3 Å² and 248 atoms; the film is strained by +1.8% and +0.7% in the plane and −0.7% along its normal", "values": {"electron_barrier_eV": 0.82, "hole_barrier_eV": 2.26, "work_of_separation_J_per_m2": 1.48, "shortest_distance_across_A": 1.36, "interface_dipole_eV": 1.4}, "standard_errors": {}, "definitions": {"electron_barrier_eV": "The substrate's conduction edge less the Fermi level.", "hole_barrier_eV": "The Fermi level less the substrate's valence edge.", "work_of_separation_J_per_m2": "The energy to part the interface into two relaxed slabs, with the film still strained.", "shortest_distance_across_A": "The shortest distance between an atom of the substrate and one of the film.", "interface_dipole_eV": "How far joining raises the film's levels against the substrate's, from where a common vacuum level puts them."}, "search": ["the learned potential PET-MAD, with D3's dispersion, relaxed 32 placings, and has a work of separation of 1.72 J/m² for this one", "Bi₂TeO₅ ends, before relaxing and in one cell of its face, in O₂, BiTe₂ at 0.7 Å, O₂ at 1.6 Å, O₂ at 2.3 Å", "RuB₂ ends, before relaxing and in one cell of its face, in B₂, Ru₂ at 0.5 Å, B₂ at 1.0 Å, B₂ at 2.4 Å"], "other_endings": [], "bonding": "shortest distance across 1.36 Å (B–O, the film's atom first); contacts within 1.17 times their covalent radii and 0.7 Å of both atoms' shortest: B–O 4.4 per nm² at 1.36–1.42 Å, B–Te 1.1 per nm² at 2.14 Å, Ru–Bi 2.2 per nm² at 3.18–3.27 Å", "structure": {"cell_A": [[5.494, 0.0, 0.0], [0.0, 16.439, 0.0], [0.0, 0.0, 48.0]], "symbols": "O O Bi Te Te O O O O O Bi Bi Bi O O O O O O Bi Bi Bi O O O O O Te Te Bi O O O O Bi Te Te O O O O O Bi Bi Bi O O O O O O Bi Bi Bi O O O O O Te Te Bi O O O O Bi Te Te O O O O O Bi Bi Bi O O O O O O Bi Bi Bi O O O O O Te Te Bi O O O O Bi Te Te O O O O O Bi Bi Bi O O O O O O Bi Bi Bi O O O O O Te Te Bi O O B B Ru Ru B B B B Ru Ru B B B B Ru Ru B B B B Ru Ru B B B B Ru Ru B B B B Ru Ru B B B B Ru Ru B B B B Ru Ru B B B B Ru Ru B B B B Ru Ru B B B B Ru Ru B B B B Ru Ru B B B B Ru Ru B B B B Ru Ru B B B B Ru Ru B B B B Ru Ru B B B B Ru Ru B B B B Ru Ru B B B B Ru Ru B B B B Ru Ru B B", "substrate_atoms": 128, "positions_from_the_learned_potential_A": [[1.61, 5.81, 7.13], [1.6, 2.39, 7.13], [0.24, 4.11, 7.72], [2.98, 6.9, 7.83], [2.97, 1.32, 7.83], [4.08, 5.64, 8.67], [4.06, 2.6, 8.67], [2.12, 7.55, 9.35], [2.12, 0.67, 9.36], [0.9, 4.1, 9.65], [2.83, 4.11, 10.69], [0.23, 6.83, 10.82], [0.23, 1.39, 10.82], [1.77, 5.58, 11.87], [1.77, 2.64, 11.87], [4.1, 0.0, 12.08], [1.35, 0.0, 12.08], [4.52, 2.64, 12.29], [4.52, 5.58, 12.29], [2.98, 1.4, 13.34], [2.98, 6.82, 13.34], [0.08, 4.11, 13.47], [3.63, 4.11, 14.49], [4.87, 0.73, 14.81], [4.87, 7.49, 14.81], [1.32, 2.61, 15.49], [1.32, 5.61, 15.49], [0.28, 1.31, 16.33], [0.28, 6.91, 16.33], [2.9, 4.11, 16.42], [4.43, 2.39, 17.08], [4.43, 5.83, 17.08], [1.68, 5.83, 18.6], [1.68, 2.39, 18.6], [0.16, 4.11, 19.26], [3.03, 6.91, 19.34], [3.03, 1.31, 19.34], [4.07, 5.61, 20.19], [4.07, 2.61, 20.19], [2.13, 7.49, 20.87], [2.13, 0.73, 20.87], [0.89, 4.11, 21.19], [2.83, 4.11, 22.21], [0.23, 6.82, 22.34], [0.23, 1.4, 22.34], [1.77, 5.58, 23.39], [1.77, 2.64, 23.39], [4.1, 0.0, 23.6], [1.35, 0.0, 23.6], [4.42, 2.74, 23.72], [4.58, 5.58, 23.83], [2.96, 1.41, 24.82], [3.0, 6.67, 24.85], [0.01, 4.01, 25.08], [3.65, 4.54, 26.1], [5.02, 1.7, 26.17], [4.66, 7.82, 26.64], [1.89, 2.59, 27.04], [1.0, 5.63, 27.01], [0.69, 1.19, 27.57], [0.43, 7.17, 27.93], [2.83, 4.27, 28.01], [4.46, 2.86, 29.0], [4.26, 6.27, 28.85], [4.36, 14.03, 7.13], [4.35, 10.61, 7.13], [2.99, 12.33, 7.72], [0.23, 15.12, 7.83], [0.23, 9.54, 7.83], [1.33, 13.85, 8.67], [1.32, 10.82, 8.67], [4.87, 15.77, 9.35], [4.87, 8.89, 9.36], [3.64, 12.32, 9.65], [0.09, 12.33, 10.69], [2.98, 15.05, 10.82], [2.98, 9.61, 10.82], [4.52, 13.8, 11.87], [4.52, 10.86, 11.87], [1.35, 8.22, 12.08], [4.1, 8.22, 12.08], [1.77, 10.86, 12.29], [1.77, 13.8, 12.29], [0.23, 9.62, 13.34], [0.23, 15.04, 13.34], [2.83, 12.33, 13.47], [0.89, 12.33, 14.49], [2.13, 8.95, 14.81], [2.13, 15.7, 14.81], [4.07, 10.83, 15.49], [4.07, 13.83, 15.49], [3.03, 9.53, 16.33], [3.03, 15.13, 16.33], [0.16, 12.33, 16.42], [1.68, 10.61, 17.08], [1.68, 14.05, 17.08], [4.43, 14.05, 18.6], [4.43, 10.61, 18.6], [2.9, 12.33, 19.26], [0.28, 15.13, 19.34], [0.28, 9.53, 19.34], [1.32, 13.83, 20.19], [1.32, 10.83, 20.19], [4.87, 15.7, 20.87], [4.87, 8.95, 20.87], [3.63, 12.33, 21.19], [0.08, 12.33, 22.21], [2.98, 15.04, 22.34], [2.98, 9.62, 22.34], [4.52, 13.8, 23.39], [4.52, 10.86, 23.39], [1.35, 8.22, 23.6], [4.1, 8.22, 23.6], [1.8, 10.87, 23.89], [1.77, 13.86, 23.9], [0.17, 9.61, 24.78], [0.19, 15.06, 24.85], [2.68, 12.35, 25.16], [0.74, 12.39, 26.06], [1.87, 8.35, 26.73], [1.55, 16.28, 26.58], [3.5, 10.62, 26.84], [4.16, 14.03, 27.35], [3.15, 9.13, 27.91], [3.74, 15.57, 28.61], [5.3, 12.31, 27.95], [1.51, 9.86, 28.91], [1.54, 13.29, 28.9], [5.18, 14.69, 40.86], [2.44, 13.49, 40.87], [4.33, 12.67, 40.5], [1.59, 15.51, 40.5], [0.81, 13.5, 40.26], [3.56, 14.69, 40.26], [1.18, 14.66, 38.61], [3.93, 13.52, 38.61], [0.41, 12.67, 38.11], [3.16, 15.51, 38.12], [2.37, 13.53, 37.68], [5.12, 14.66, 37.68], [2.71, 14.65, 36.2], [5.45, 13.53, 36.2], [1.93, 12.67, 35.73], [4.67, 15.52, 35.74], [3.89, 13.54, 35.27], [1.15, 14.67, 35.27], [4.23, 14.67, 33.79], [1.49, 13.54, 33.8], [3.44, 12.69, 33.35], [0.71, 15.52, 33.34], [5.44, 13.53, 32.86], [2.68, 14.67, 32.85], [0.33, 14.63, 31.31], [3.02, 13.54, 31.32], [4.98, 12.63, 31.06], [2.24, 15.56, 30.97], [1.46, 13.55, 30.22], [4.23, 14.62, 30.51], [5.18, 2.36, 40.86], [2.44, 1.16, 40.87], [4.33, 0.34, 40.5], [1.59, 3.18, 40.5], [0.81, 1.17, 40.26], [3.56, 2.36, 40.26], [1.18, 2.33, 38.61], [3.93, 1.19, 38.61], [0.41, 0.34, 38.11], [3.16, 3.18, 38.12], [2.37, 1.2, 37.68], [5.12, 2.33, 37.68], [2.71, 2.32, 36.2], [5.45, 1.2, 36.2], [1.93, 0.34, 35.73], [4.67, 3.19, 35.74], [3.89, 1.21, 35.27], [1.15, 2.34, 35.27], [4.23, 2.34, 33.79], [1.49, 1.21, 33.8], [3.45, 0.36, 33.33], [0.7, 3.19, 33.37], [5.42, 1.22, 32.87], [2.69, 2.34, 32.86], [0.27, 2.32, 31.35], [3.09, 1.23, 31.2], [5.04, 0.28, 31.01], [2.19, 3.18, 31.02], [1.43, 1.19, 30.62], [4.25, 2.34, 30.24], [5.18, 6.47, 40.86], [2.44, 5.27, 40.87], [4.33, 4.45, 40.5], [1.59, 7.29, 40.5], [0.81, 5.28, 40.26], [3.56, 6.47, 40.26], [1.18, 6.44, 38.61], [3.93, 5.3, 38.61], [0.41, 4.45, 38.11], [3.16, 7.29, 38.12], [2.37, 5.31, 37.68], [5.12, 6.44, 37.68], [2.71, 6.43, 36.2], [5.45, 5.31, 36.2], [1.93, 4.45, 35.73], [4.67, 7.3, 35.74], [3.89, 5.32, 35.27], [1.15, 6.45, 35.27], [4.23, 6.44, 33.78], [1.49, 5.32, 33.79], [3.45, 4.46, 33.34], [0.69, 7.3, 33.35], [5.43, 5.32, 32.84], [2.68, 6.45, 32.84], [0.26, 6.47, 31.27], [3.08, 5.32, 31.27], [5.08, 4.39, 31.02], [2.24, 7.29, 30.97], [1.44, 5.28, 30.67], [4.21, 6.37, 30.25], [5.18, 10.58, 40.86], [2.44, 9.38, 40.87], [4.33, 8.56, 40.5], [1.59, 11.4, 40.5], [0.81, 9.39, 40.26], [3.56, 10.58, 40.26], [1.18, 10.55, 38.61], [3.93, 9.41, 38.61], [0.41, 8.56, 38.11], [3.16, 11.4, 38.12], [2.37, 9.42, 37.68], [5.12, 10.55, 37.68], [2.71, 10.54, 36.2], [5.45, 9.42, 36.2], [1.93, 8.56, 35.73], [4.67, 11.41, 35.74], [3.89, 9.43, 35.27], [1.15, 10.56, 35.27], [4.23, 10.55, 33.8], [1.49, 9.42, 33.79], [3.43, 8.57, 33.35], [0.7, 11.41, 33.35], [5.43, 9.42, 32.86], [2.68, 10.55, 32.85], [0.33, 10.55, 31.32], [3.0, 9.38, 31.28], [5.0, 8.58, 31.01], [2.33, 11.46, 31.03], [1.45, 9.51, 30.27], [4.19, 10.57, 30.69]], "relaxed_positions_A": [[1.61, 5.81, 7.13], [1.6, 2.39, 7.13], [0.24, 4.11, 7.72], [2.98, 6.9, 7.83], [2.97, 1.32, 7.83], [4.08, 5.64, 8.67], [4.06, 2.6, 8.67], [2.12, 7.55, 9.35], [2.12, 0.67, 9.36], [0.9, 4.1, 9.65], [2.83, 4.11, 10.69], [0.23, 6.83, 10.82], [0.23, 1.39, 10.82], [1.77, 5.58, 11.87], [1.77, 2.64, 11.87], [4.1, 0.0, 12.08], [1.35, 0.0, 12.08], [4.52, 2.64, 12.29], [4.52, 5.58, 12.29], [2.98, 1.4, 13.34], [2.98, 6.82, 13.34], [0.08, 4.11, 13.47], [3.63, 4.11, 14.49], [4.87, 0.73, 14.81], [4.87, 7.49, 14.81], [1.32, 2.61, 15.49], [1.32, 5.61, 15.49], [0.28, 1.31, 16.33], [0.28, 6.91, 16.33], [2.9, 4.11, 16.42], [4.43, 2.39, 17.08], [4.43, 5.83, 17.08], [1.68, 5.83, 18.6], [1.68, 2.39, 18.6], [0.16, 4.11, 19.26], [3.03, 6.91, 19.34], [3.03, 1.31, 19.34], [4.07, 5.61, 20.19], [4.07, 2.61, 20.19], [2.13, 7.49, 20.87], [2.13, 0.73, 20.87], [0.89, 4.11, 21.19], [2.83, 4.11, 22.21], [0.23, 6.82, 22.34], [0.23, 1.4, 22.34], [1.77, 5.58, 23.39], [1.77, 2.64, 23.39], [4.1, 0.0, 23.6], [1.35, 0.0, 23.6], [4.42, 2.75, 23.69], [4.59, 5.58, 23.83], [2.97, 1.41, 24.82], [3.02, 6.66, 24.87], [0.02, 4.0, 25.06], [3.65, 4.47, 26.05], [5.07, 1.62, 26.08], [4.67, 7.73, 26.56], [1.86, 2.55, 27.06], [1.01, 5.6, 27.02], [0.68, 1.11, 27.52], [0.4, 7.13, 27.88], [2.86, 4.19, 28.0], [4.42, 2.73, 28.92], [4.27, 6.26, 28.86], [4.36, 14.03, 7.13], [4.35, 10.61, 7.13], [2.99, 12.33, 7.72], [0.23, 15.12, 7.83], [0.23, 9.54, 7.83], [1.33, 13.85, 8.67], [1.32, 10.82, 8.67], [4.87, 15.77, 9.35], [4.87, 8.89, 9.36], [3.64, 12.32, 9.65], [0.09, 12.33, 10.69], [2.98, 15.05, 10.82], [2.98, 9.61, 10.82], [4.52, 13.8, 11.87], [4.52, 10.86, 11.87], [1.35, 8.22, 12.08], [4.1, 8.22, 12.08], [1.77, 10.86, 12.29], [1.77, 13.8, 12.29], [0.23, 9.62, 13.34], [0.23, 15.04, 13.34], [2.83, 12.33, 13.47], [0.89, 12.33, 14.49], [2.13, 8.95, 14.81], [2.13, 15.7, 14.81], [4.07, 10.83, 15.49], [4.07, 13.83, 15.49], [3.03, 9.53, 16.33], [3.03, 15.13, 16.33], [0.16, 12.33, 16.42], [1.68, 10.61, 17.08], [1.68, 14.05, 17.08], [4.43, 14.05, 18.6], [4.43, 10.61, 18.6], [2.9, 12.33, 19.26], [0.28, 15.13, 19.34], [0.28, 9.53, 19.34], [1.32, 13.83, 20.19], [1.32, 10.83, 20.19], [4.87, 15.7, 20.87], [4.87, 8.95, 20.87], [3.63, 12.33, 21.19], [0.08, 12.33, 22.21], [2.98, 15.04, 22.34], [2.98, 9.62, 22.34], [4.52, 13.8, 23.39], [4.52, 10.86, 23.39], [1.35, 8.22, 23.6], [4.1, 8.22, 23.6], [1.8, 10.87, 23.89], [1.79, 13.86, 23.88], [0.18, 9.6, 24.78], [0.21, 15.05, 24.86], [2.73, 12.36, 25.14], [0.79, 12.49, 26.03], [1.85, 8.4, 26.7], [1.62, 16.25, 26.53], [3.49, 10.66, 26.88], [4.13, 13.99, 27.25], [3.12, 9.16, 27.9], [3.77, 15.51, 28.61], [5.37, 12.38, 27.93], [1.53, 9.88, 28.94], [1.44, 13.53, 28.91], [5.16, 14.71, 40.9], [2.41, 13.51, 40.9], [4.31, 12.69, 40.53], [1.57, 15.53, 40.54], [0.79, 13.51, 40.29], [3.54, 14.7, 40.29], [1.16, 14.68, 38.65], [3.9, 13.54, 38.65], [0.38, 12.69, 38.15], [3.13, 15.53, 38.15], [2.35, 13.54, 37.72], [5.09, 14.67, 37.72], [2.69, 14.67, 36.24], [5.43, 13.54, 36.23], [1.91, 12.69, 35.77], [4.65, 15.53, 35.77], [3.87, 13.55, 35.3], [1.13, 14.68, 35.31], [4.21, 14.67, 33.81], [1.47, 13.56, 33.82], [3.41, 12.7, 33.36], [0.69, 15.54, 33.37], [5.42, 13.55, 32.88], [2.67, 14.68, 32.85], [0.31, 14.66, 31.34], [3.01, 13.56, 31.32], [4.97, 12.62, 31.07], [2.24, 15.6, 31.01], [1.44, 13.55, 30.28], [4.24, 14.63, 30.51], [5.16, 2.38, 40.9], [2.41, 1.18, 40.9], [4.31, 0.36, 40.53], [1.57, 3.2, 40.54], [0.79, 1.18, 40.29], [3.54, 2.37, 40.29], [1.16, 2.35, 38.65], [3.9, 1.21, 38.65], [0.38, 0.36, 38.15], [3.13, 3.2, 38.15], [2.35, 1.21, 37.72], [5.09, 2.34, 37.72], [2.69, 2.34, 36.24], [5.43, 1.21, 36.23], [1.91, 0.36, 35.77], [4.65, 3.2, 35.77], [3.87, 1.22, 35.3], [1.13, 2.35, 35.31], [4.21, 2.34, 33.82], [1.47, 1.23, 33.82], [3.42, 0.38, 33.35], [0.67, 3.21, 33.39], [5.4, 1.23, 32.88], [2.67, 2.35, 32.88], [0.26, 2.35, 31.34], [3.1, 1.26, 31.21], [5.06, 0.31, 31.03], [2.21, 3.23, 31.06], [1.44, 1.23, 30.65], [4.23, 2.37, 30.23], [5.16, 6.49, 40.9], [2.41, 5.29, 40.9], [4.31, 4.47, 40.53], [1.57, 7.31, 40.54], [0.79, 5.29, 40.29], [3.54, 6.48, 40.29], [1.16, 6.46, 38.65], [3.9, 5.32, 38.65], [0.38, 4.47, 38.15], [3.13, 7.31, 38.15], [2.35, 5.32, 37.72], [5.09, 6.45, 37.72], [2.69, 6.45, 36.24], [5.43, 5.32, 36.23], [1.91, 4.47, 35.77], [4.65, 7.31, 35.77], [3.87, 5.33, 35.3], [1.13, 6.46, 35.31], [4.22, 6.46, 33.81], [1.47, 5.34, 33.81], [3.43, 4.47, 33.37], [0.68, 7.32, 33.38], [5.41, 5.34, 32.86], [2.67, 6.47, 32.87], [0.24, 6.49, 31.28], [3.08, 5.34, 31.29], [5.05, 4.41, 31.03], [2.23, 7.31, 31.01], [1.44, 5.32, 30.69], [4.2, 6.42, 30.27], [5.16, 10.6, 40.9], [2.41, 9.4, 40.9], [4.31, 8.58, 40.53], [1.57, 11.42, 40.54], [0.79, 9.4, 40.29], [3.54, 10.59, 40.29], [1.16, 10.57, 38.65], [3.9, 9.43, 38.65], [0.38, 8.58, 38.15], [3.13, 11.42, 38.15], [2.35, 9.43, 37.72], [5.09, 10.56, 37.72], [2.69, 10.56, 36.24], [5.43, 9.43, 36.23], [1.91, 8.58, 35.77], [4.65, 11.42, 35.77], [3.87, 9.44, 35.3], [1.13, 10.57, 35.31], [4.21, 10.57, 33.82], [1.47, 9.44, 33.82], [3.42, 8.58, 33.38], [0.69, 11.43, 33.38], [5.42, 9.43, 32.89], [2.66, 10.56, 32.88], [0.33, 10.57, 31.34], [2.99, 9.4, 31.3], [4.99, 8.6, 31.02], [2.31, 11.49, 31.04], [1.45, 9.52, 30.31], [4.19, 10.57, 30.7]], "largest_force_eV_per_A": 0.058}, "notes_on_the_results": {"warnings": ["The crystals have begun to react or mix, and the values include that. These atoms have lost at least half of their shortest bonds to their own crystal, and are bonded to the other: 2 O of Bi₂TeO₅ (from Te to B) and 1 Te of Bi₂TeO₅ (from O to B)."]}, "run_times": ["structure search with the learned potential PET-MAD and D3 (248 atoms): 903 s on 16 vCPUs (AMD EPYC).", "r²SCAN+rVV10 potentials and edges of a bulk crystal in our DFT code (32 atoms): 11 s on 16 vCPUs (AMD EPYC).", "HSE06 band edges of a bulk crystal in our DFT code (32 atoms): 25 s on 60 vCPUs (AMD EPYC).", "r²SCAN+rVV10 relaxation of a slab in our DFT code, 3 runs (120 to 248 atoms): 162 to 1,217 s each on 16 vCPUs (AMD EPYC).", "r²SCAN+rVV10 single point of a slab in our DFT code (248 atoms): 447 s on 60 vCPUs (Intel Xeon).", "r²SCAN+rVV10 single point of a slab in our DFT code, 2 runs (120 to 128 atoms): 56 to 100 s each on 16 vCPUs (AMD EPYC)."]}